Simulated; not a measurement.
{"formula": "Pd5GaBi", "space_group": "P4/mmm", "property": "orbital make-up of the electronic states", "method": {"name": "r²SCAN, with Löwdin's projections of the states", "program": "our DFT code", "known_error": "In our tests on 61 crystals, our DFT code and VASP agreed within 0.05 eV on a centre and 1 point on a share nine times in ten, but another choice of orbitals often changes a share by 10 to 60% of itself, and typically moves a centre by 0.1 eV, or by 0.3 for an early metal's d and 0.7 for a metal's p."}, "notes": ["Our DFT code projects the states on free atoms' orbitals, made orthogonal by Löwdin's method, and our own script averages over energy, so counts and shares are approximate.", "A shell's centre is the mean energy of the middle 80% of its filled states, over all its element's atoms, and its marks are the means around their 10% and 90% points. Its count includes its share of the bonds, so a formally empty shell has one too.", "Energies are from the Fermi level, and states are counted down to −12 eV, or −17 for Ga 4s, Ga 4p, Bi 6s and Bi 6p. A shell may have gaps between its marks, so its centre is a mean and needn't be a level. Weight in a distant band can pull a mark far out, and the centre too.", "Densities of states are of both spins, and are converged to about 5%, except beside narrow peaks and in dips. Those at the Fermi level are averaged over about 0.1 eV, so beside a steep edge they take in its tail.", "The rest of the states lies in shells that aren't named, such as most elements' outer s, or in no orbital, as between the atoms. Most metals' empty p shells aren't projected on, so their neighbours' counts and shares take in part of that weight.", "These states are calculated without spin–orbit coupling, which would split Bi 6p."], "values": {"filled_shells": {"Pd 4d": {"electrons_per_atom": 9.3, "centre_eV": -2.98, "lower_mark_eV": -4.8, "upper_mark_eV": -1.3}, "Ga 4s": {"electrons_per_atom": 1.2, "centre_eV": -6.82, "lower_mark_eV": -8.5, "upper_mark_eV": -1.1}, "Ga 4p": {"electrons_per_atom": 2.0, "centre_eV": -4.1, "lower_mark_eV": -5.7, "upper_mark_eV": -1.4}, "Bi 6s": {"electrons_per_atom": 1.7, "centre_eV": -11.7, "lower_mark_eV": -12.3, "upper_mark_eV": -6.2}, "Bi 6p": {"electrons_per_atom": 3.2, "centre_eV": -3.64, "lower_mark_eV": -5.7, "upper_mark_eV": -0.8}}, "states_at_the_fermi_level_per_eV_per_atom": 0.19, "mean_states_per_eV_per_atom_in_ranges_from_the_fermi_level": {"−1.5 to 0 eV": 0.75, "−0.3 to 0 eV": 0.15, "0 to 0.3 eV": 0.25, "0 to 1.5 eV": 0.39}, "shares_at_the_fermi_level_percent": {"Pd 4d": 46, "Bi 6p": 20, "Ga 4p": 18, "Bi 6s": 3, "Ga 4s": 2, "the rest": 11}, "states_at_the_fermi_level_per_eV_per_atom_of_its_element": {"Pd 4d": 0.12, "Ga 4s": 0.027, "Ga 4p": 0.24, "Bi 6s": 0.045, "Bi 6p": 0.27}}, "structure": {"cell": {"a": 3.983, "c": 7.561}, "sites": [["Pd", "1a", 0, 0, 0], ["Pd", "4i", 0, 0.5, 0.2446], ["Ga", "1c", 0.5, 0.5, 0], ["Bi", "1b", 0, 0, 0.5]], "relaxed_in": "r²SCAN", "starting_structure": "a guess, made by putting other elements into another crystal's structure, and relaxing or resizing it with learned potentials"}, "ground_state": {"method": "r²SCAN", "program": "our DFT code", "energy_above_hull_meV_per_atom": 33, "magnetic_order": "none"}, "notes_on_the_results": {"notes": ["Within 1.5 eV of the Fermi level the density of states, per eV and atom and averaged over about 0.1 eV, is highest (1.47) at −1.40 eV. Within 1.5 eV of the Fermi level it is lowest (0.15) at −0.20 eV."]}, "run_times": {"this_property": ["Our DFT code, r²SCAN single point with density of states (7 atoms, 405 k-points, 2,601-point k-mesh for the density of states): 31 s on 4 vCPUs (AMD EPYC)."]}}